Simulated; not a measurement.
{"formula": "ZnAu2O4", "space_group": "I4_1/a", "property": "effective masses", "method": {"name": "r²SCAN without spin–orbit coupling or phonons, as the bare bands' conductivity masses, averaged over each edge's carriers at 300 K", "program": "The DFT code and BoltzTraP2 26.3.1", "known_error": "We have no test on the edges of a gap that may lie between d levels, whose masses depend strongly on the functional."}, "notes": ["A carrier's mass is the harmonic mean over directions.", "The distance to the next band is the least at one k-point, among the states within 0.1 eV of the edge.", "Spin–orbit coupling on its heavy atoms can change the masses markedly.", "Coordinates of k are in the reciprocal axes of the conventional cell.", "The remaining notes are on the crystal's structure and ground state.", "The gap of an oxide of Zn, Cd, In or tetravalent Sn in r²SCAN is often half the real one."], "caution": "Some of these results are doubtful; see the notes after them.", "values": {"electron_mass_mₑ": 1.8, "electron_masses_by_direction_mₑ": {"in the ab plane": 2.1, "along c": 1.4}, "electron_density_of_states_mass_mₑ": 4.8, "effective_density_of_conduction_states_at_300_K_per_cm3": 2.7e+20, "conduction_bottom_at": "zone-boundary point k = (0.5, 0, 0.5)", "distance_to_the_next_conduction_band_eV": 0.25, "hole_mass_mₑ": 0.86, "hole_masses_by_direction_mₑ": {"in the ab plane": 0.58, "along c": 32}, "hole_density_of_states_mass_mₑ": 5.7, "effective_density_of_valence_states_at_300_K_per_cm3": 3.4e+20, "valence_top_at": "zone-boundary point k = (0.5, 0, 0.5)", "distance_to_the_next_valence_band_eV": 0.0}, "structure": {"origin_choice": 2, "cell": {"a": 5.663, "c": 10.441}, "sites": [["Au", "8c", 0, 0, 0], ["Zn", "4b", 0, 0.25, 0.625], ["O", "16f", 0.1947, 0.0571, 0.8411]], "relaxed_in": "r²SCAN", "starting_structure": "a guess, made by putting other elements into a structure that a learned potential had relaxed, and scaling its cell"}, "ground_state": {"method": "r²SCAN", "program": "dft", "energy_above_hull_meV_per_atom": 49, "magnetic_order": "none"}, "notes_on_the_results": {"notes": ["With spin–orbit coupling the valence top is at Γ, so the holes' masses may differ from these.", "The remaining notes are on the crystal's structure and ground state.", "The crystal lies 49 meV per atom above another structure of this formula, one from our own calculations in space group C2/m."]}, "run_times": {"this_property": ["r²SCAN single point with band energies (14 atoms, 4×4×4 k-mesh, bands at 48 k-points): 10 s on 4 vCPUs (AMD EPYC).", "r²SCAN single point with band energies, 5 runs (14 atoms, 4×4×4 k-mesh): from 11 s (bands at 263 k-points) to 17 s (bands at 320 k-points) on 16 vCPUs (AMD EPYC), summing to 67 s.", "BoltzTraP2, band interpolation and Boltzmann transport (14 atoms, 6 bands, 811 irreducible k-points): 36 s on 4 vCPUs (AMD EPYC).", "Together these used 21 vCPU-minutes."]}}